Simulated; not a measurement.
{"formula": "YMn4Si2", "space_group": "P4_2/mnm", "property": "magnetic ordering temperature, exchange couplings and magnons", "method": {"name": "r²SCAN linear response, with a classical Monte Carlo", "program": "The DFT code and UppASD 6.0.2"}, "notes": ["The spins are turned slightly, with all the electrons free to relax, and the energy is mapped on E = −Σ J e·e over pairs of unit vectors, so a positive J favours parallel spins.", "The model leaves out anisotropy, which can hold a collinear order against a small gain.", "The Curie–Weiss temperature is much rougher than an ordering temperature, and can have the wrong sign where couplings compete.", "A coupling's neighbours are the number of such pairs that an atom of its first site has, on average.", "The remaining notes are on the crystal's structure and ground state.", "r²SCAN can give a metal moments that are too large, or that the real one lacks, and can choose the wrong order.", "r²SCAN's large moments on Mn made several metals' volumes over 5% too large in our tests."], "caution": "Some of these results are doubtful; see the notes after them.", "values": {"neel_temperature_K": null, "mean_field_temperature_K": null, "curie_weiss_temperature_K": -1360, "model_keeps_the_order": false, "magnon_bandwidth_meV": null, "mean_spins_with_what_they_induce_μB": {"Mn": 3.4}, "chief_couplings": [{"pair": "Mn–Mn", "distance_Å": 2.71, "neighbours": 1, "spins": "parallel", "J_meV": -116.4}, {"pair": "Mn–Mn", "distance_Å": 2.72, "neighbours": 4, "spins": "opposed", "J_meV": 11.6}, {"pair": "Mn–Mn", "distance_Å": 2.77, "neighbours": 1, "spins": "parallel", "J_meV": -168.8}, {"pair": "Mn–Mn", "distance_Å": 3.87, "neighbours": 2, "spins": "parallel", "J_meV": 49.4}, {"pair": "Mn–Mn", "distance_Å": 4.51, "neighbours": 4, "spins": "opposed", "J_meV": -38.8}, {"pair": "Mn–Mn", "distance_Å": 4.66, "neighbours": 1, "spins": "parallel", "J_meV": -28.9}, {"pair": "Mn–Mn", "distance_Å": 4.93, "neighbours": 4, "spins": "opposed", "J_meV": -20.0}, {"pair": "Mn–Mn", "distance_Å": 5.42, "neighbours": 2, "spins": "parallel", "J_meV": 36.9}, {"pair": "Mn–Mn", "distance_Å": 5.42, "neighbours": 1, "spins": "parallel", "J_meV": 18.9}]}, "structure": {"cell": {"a": 7.607, "c": 3.874}, "sites": [["Y", "2a", 0, 0, 0], ["Mn", "8i", 0.1547, 0.588, 0], ["Si", "4f", 0.2873, 0.2873, 0]], "relaxed_in": "r²SCAN", "starting_structure": "a guess, made by putting other elements into another crystal's structure, and relaxing or resizing it with learned potentials"}, "ground_state": {"method": "r²SCAN", "program": "dft", "energy_above_hull_meV_per_atom": 0, "magnetic_order": "antiferromagnetic"}, "notes_on_the_results": {"notes": ["In this calculation it is a metal. The moment on Y (0.23 μB) counts as induced, and not as a spin. Induced moments are by Hirshfeld's partitioning.", "All of one atom's couplings add up to: Mn −86.5 meV. In such a sum each counts as positive where it favours this order. The model fades them out between 12 and 24 Å, and each sum is of the faded ones, though the chief couplings are given whole. Couplings that aren't listed change these sums markedly. In the model, parallel spins lie 133 meV per spin above this order, with the structure held.", "Cooled in UppASD, the model ends in a spiral or canted state, 350 meV per spin below this order. In that state the Mn–Mn pairs at 2.71 Å that are parallel in this order have a mean cosine of −0.88, and the Mn–Mn pairs at 2.77 Å that are parallel in this order have a mean cosine of −0.99.", "In a classical Monte Carlo (UppASD) the cooled state orders at 1310 K, against 2350 K in mean field. Since that state isn't the collinear order that was calculated, neither of its temperatures is given as a value. Couplings from small turns may not hold so far from the calculated order, so they suggest only that turning some spins would lower it.", "The response is on a k-mesh of 500 points, with a smearing of 0.1 eV.", "A metal's distant couplings converge slowly. In our test on 142 metals of up to 16 atoms, by the force theorem, a k-mesh 1.5 times as fine, with the couplings faded out by 36 Å, changed the mean-field temperature by a median 1%. It changed those stiffnesses and magnon speeds that we would give as values by a median 3%, and one in ten by over 14%, and it reversed the order's stability against small turns in 9 of the metals."]}, "run_times": {"this_property": ["r²SCAN single point (14 atoms, 72 k-points, spin-polarised, light settings): 18 s on 4 vCPUs (Intel Xeon).", "r²SCAN single point with exchange couplings (14 atoms, 500 k-points, spin-polarised): 32 min on 16 vCPUs (Intel Xeon).", "UppASD, classical Heisenberg Monte Carlo temperature scan with the model's ground state (8 spins and 8,192 couplings per cell, supercells of some thousands of spins): 6.1 min on 4 vCPUs (AMD EPYC).", "Together these used 8.9 vCPU-hours."]}}